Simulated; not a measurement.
{"formula": "Fr3RbSe2", "space_group": "P-4m2", "property": "band gap", "method": {"name": "HSE06, without phonons or spin–orbit coupling, but for the values that name the coupling", "program": "dft", "known_error": "In our tests on 150 semiconductors to which it gave 1 to 4 eV, HSE06 missed the measured gap by 0.3 eV on average, and was up to about 1 eV too narrow in ionic ones."}, "notes": ["The change that spin–orbit coupling makes to the gap is from HSE06 made self-consistent with it.", "The remaining notes are on the crystal's structure and ground state.", "Nearly all the compounds of Fr from which the hull is built are copies of like elements' compounds, so a missing competing phase is likelier than usual."], "values": {"band_gap_eV": 2.1, "gap_type": "indirect", "valence_top_at": "M", "conduction_bottom_at": "Γ", "least_direct_gap_eV": 2.2, "least_direct_gap_at": "Γ", "band_gap_with_spin_orbit_eV": 2.07, "least_direct_gap_with_spin_orbit_eV": 2.17}, "structure": {"cell": {"a": 5.935, "c": 8.386}, "sites": [["Fr", "1a", 0, 0, 0], ["Fr", "1b", 0.5, 0.5, 0], ["Fr", "1c", 0.5, 0.5, 0.5], ["Rb", "1d", 0, 0, 0.5], ["Se", "2g", 0, 0.5, 0.2583]], "relaxed_in": "r²SCAN+rVV10", "starting_structure": "a guess, made by putting other elements into another crystal's structure, with its cell estimated from like compounds, by learned potentials and a fit to DFT's volumes"}, "ground_state": {"method": "r²SCAN+rVV10", "program": "dft", "energy_above_hull_meV_per_atom": 30, "band_gap_eV": 1.52, "band_gap_with_spin_orbit_eV": 1.51, "magnetic_order": "none"}, "run_times": {"this_property": ["HSE06 single point (6 atoms, 32 k-points): 12 s on 16 vCPUs (Intel Xeon).", "HSE06 single point with band energies (6 atoms, 18 k-points, bands at 1 k-point): 11 s on 16 vCPUs (Intel Xeon).", "HSE06+SOC single point with band energies (6 atoms, 18 k-points, bands at 1 k-point): 5.0 min on 32 vCPUs (Intel Xeon).", "Together these used 2.8 vCPU-hours."]}}